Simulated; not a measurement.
{"formula": "BaCuO2Br", "space_group": "Cmcm", "property": "band gap", "method": {"name": "HSE06, without phonons or spin–orbit coupling, but for the values that name the coupling", "program": "dft", "known_error": "In our tests on 80 compounds of Cu or Ag, HSE06 missed the measured gap by 0.35 eV on average, and was usually too narrow."}, "notes": ["HSE06's band edges were sought on its k-mesh, at points where the ground state's bands lie at or near their edges, and where its own levels pointed to a narrower gap. So a place that symmetry doesn't fix is usually taken from those bands, and is only rough.", "Coordinates of k are in the reciprocal axes of the conventional cell."], "structure": {"cell": {"a": 5.785, "b": 14.116, "c": 5.366}, "sites": [["Ba", "4c", 0, 0.1216, 0.25], ["Cu", "4c", 0, 0.4953, 0.25], ["O", "8e", 0.2874, 0, 0], ["Br", "4c", 0, 0.7415, 0.25]], "relaxed_in": "r²SCAN", "starting_structure": "a guess, made by putting other elements into another crystal's structure, and relaxing or resizing it with learned potentials"}, "values": {"band_gap_eV": 2.65, "gap_type": "indirect", "valence_top_at": "Γ", "conduction_bottom_at": "near k = (0.47, 0.17, 0.44)", "least_direct_gap_eV": 2.86, "least_direct_gap_at": "near k = (0.47, 0.17, 0.44)", "band_gap_with_spin_orbit_eV": 2.64}, "ground_state": {"method": "r²SCAN", "program": "dft", "energy_above_hull_meV_per_atom": 0, "band_gap_eV": 1.17, "magnetic_order": "none"}, "notes_on_the_results": {"notes": ["The gap with spin–orbit coupling is HSE06's, less the 0.01 eV that the coupling takes from the gap in r²SCAN on this structure."]}, "run_times": {"this_property": ["HSE06 single point with band energies (10 atoms, 90 k-points, bands at 6 k-points): 34 s on 16 vCPUs (Intel Xeon).", "r²SCAN+SOC single point with band energies (10 atoms, 48 k-points, with a search for the band edges over many further k-points): 10 s on 16 vCPUs (Intel Xeon).", "Together these used 12 vCPU-minutes.", "Of these, the runs added for a study of the band edges with spin–orbit coupling (methods run: r²SCAN+SOC) used 2.7 vCPU-minutes.", "A calculation may also rest on runs that weren't added for it."]}}